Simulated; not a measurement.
{"property": "how strain changes a point defect's energies", "host": "monoclinic HfO2", "formula": "HfO2", "defect": "Sc on a site of Hf paired with Y on a site of Hf", "symbol": "Sc_Hf–Y_Hf", "method": "Plane-wave PAW DFT, in a supercell of 144 sites with one k-point away from Γ, Gaussian smearing of 0.01 eV and no symmetry, at 0 K and without vibrations, dispersion or spin–orbit coupling. Each charge starts from its own lowest site, structure and spin, which a search of many sites, rebonded shapes and random moves had found in r²SCAN and HSE06, without strain and with an older build. HSE06 relaxed the atoms to 0.005 eV/Å without strain, and to 0.01 at each strain of the series. DD-r²SCAN and r²SCAN each moved the atoms again, without strain. Each method has its own lattice and elastic constants, and its cutoff's middle is 510 eV in HSE06, 570 eV in DD-r²SCAN and 570 eV in r²SCAN. DD-r²SCAN is a dielectric-dependent global hybrid on r²SCAN, whose 22.0% of exact exchange is the inverse of r²SCAN's optical permittivity. Each relaxed cell was searched for lower electronic states. A strained one starts from the unstrained structure and magnetic order, so another form may come lower under strain. Dipoles come from the stress less the perfect supercell's, averaged over the defect's own symmetry. Charged formation energies have Kumagai and Oba's correction, with r²SCAN's static permittivity and its slope in the strain. Their dipoles take the band edge's own slope, in place of the program's estimated offset.", "known_error": "Against measurements, and as a share of their mean size, HSE06 missed the volumes of 12 dopants in Si, Ge, GaAs and diamond by 20% on average, the pressure shifts of 16 levels in Si, Ge, GaAs and InP by 19%, and the traceless dipoles of 6 defects in Si and diamond by 26%, with every clear sign right. Most of those levels' shifts are largely the band's own. No other host was checked, and so no oxide or nitride.", "definitions": "Strain and stress are positive in tension. The conventional cell's a lies along x and its b in the plane of x and y, and tensors are listed as xx, yy, zz, yz, xz and xy. The elastic dipole is minus the formation energy's slope in the strain, with the atoms' chemical potentials fixed. The relaxation volume is that energy's slope in the pressure, where 1 Å³ is 6.24 meV/GPa. It's the crystal's change of volume at a fixed number of sites. An atom's listed neighbours are only its nearest, and may leave out bonds that are over about a tenth longer. A charged defect's values depend on where its electrons go, and have the Fermi level tied to the valence band's top unless they name the conduction band. Where a strain splits either edge, dipoles and slopes take its mean, while the series takes the highest valence state and the lowest conduction one. Under biaxial strain the crystal is a film on the named plane with a free face, and under uniaxial stress a bar along the named direction with free sides, both by linear elasticity. The values hold only for the printed form and its copies under the host's symmetry. Any form on an unlike site or along an unlike bond wasn't strained, though it can lie close in energy and have slopes of the other sign.", "notes": ["At the charge -2: In the search this pair lay above its separated parts at every Fermi level, so it isn't bound, and would last only while they can't move.", "By the search it can also take the charge +1 and +2, at which it wasn't strained."], "host_crystal": {"space_group": "P2_1/c", "a_b_c_Å": {"HSE06": [5.127, 5.174, 5.302], "DD-r²SCAN": [5.102, 5.164, 5.274], "r²SCAN": [5.113, 5.182, 5.295]}, "β_in_HSE06_degrees": 99.6, "volume_per_atom_Å3": {"HSE06": 11.56, "DD-r²SCAN": 11.42, "r²SCAN": 11.53}, "bulk_modulus_GPa": {"HSE06": 209, "DD-r²SCAN": 202, "r²SCAN": 195}, "elastic_constants_in_HSE06_GPa": {"C11": 358, "C12": 180, "C13": 107, "C15": 45, "C22": 421, "C23": 174, "C25": -9, "C33": 305, "C35": 2, "C44": 97, "C46": -11, "C55": 101, "C66": 141}, "band_gap_eV": {"HSE06": 5.72, "DD-r²SCAN": 6.59, "r²SCAN": 4.59}, "gap_under_pressure_meV_per_GPa": {"HSE06": 0.4, "DD-r²SCAN": 7.8, "r²SCAN": 5.4}, "dipole_to_add_per_unit_charge_for_the_conduction_band_in_HSE06_eV": [0.9, 1.7, -2.1, 0.0, -2.7, 0.0]}, "states": [{"charge": 0, "net_spin_μB": 0, "structure_in_HSE06": {"point_group_within_0.1_Å": "1", "in_words": "One Sc has 7 O at 2.06 to 2.28 Å, and lies 0.21 Å from a site of Hf, which in the perfect crystal has 7 neighbours at a mean 2.15 Å. One Y has 7 O at 2.17 to 2.36 Å, and lies on a site of Hf, which in the perfect crystal has 7 neighbours at a mean 2.15 Å. The host's other largest moves are O by 0.91 Å and O by 0.60 Å.", "nearest_atoms_Å": ["Sc 1.05 -1.36 0.21", "Y -1.05 1.36 -0.21", "O 2.85 -2.28 0.53", "O 0.42 -2.71 -1.22", "O 2.26 0.34 0.39", "O 0.00 -2.76 1.42", "O -0.34 -0.14 1.34", "O -2.88 0.26 -0.59", "O 0.24 -0.17 -1.47", "O -2.32 2.99 0.53", "O 2.19 -0.13 1.75", "O -1.87 2.12 -2.20", "O 0.57 2.58 -1.29", "O 0.07 2.54 1.46"]}, "Bader_charges_and_volumes_in_HSE06": "Sc +2.16 e and 8.4 Å³; Y +2.27 e and 11.6 Å³; the perfect host's Hf +2.77 e and 9.8 Å³; the perfect host's O -1.39 e and 12.5 Å³", "elastic_dipole_eV": {"HSE06": [13.7, 8.7, 8.5, 1.2, 3.6, -2.5], "DD-r²SCAN": [14.8, 9.5, 9.7, 1.4, 3.5, -2.6], "r²SCAN": [14.5, 9.6, 9.3, 1.3, 3.4, -2.6]}, "relaxation_volume_Å3": {"HSE06": 7.6, "DD-r²SCAN": 8.7, "r²SCAN": 8.8}, "slopes_of_the_formation_energy": {"meV_per_%_of_biaxial_strain": {"(0 0 1)": {"HSE06": -133, "DD-r²SCAN": -140, "r²SCAN": -141}}, "meV_per_%_of_strain_under_uniaxial_stress": {"[1 0 0]": {"HSE06": -75, "DD-r²SCAN": -85, "r²SCAN": -81}}}}, {"charge": -2, "net_spin_μB": 0, "structure_in_HSE06": {"point_group_within_0.1_Å": "1", "in_words": "One Sc has 7 O at 2.06 to 2.36 Å, and lies on a site of Hf, which in the perfect crystal has 7 neighbours at a mean 2.15 Å. One Y has 7 O at 2.16 to 2.35 Å, and lies on a site of Hf, which in the perfect crystal has 7 neighbours at a mean 2.15 Å.", "nearest_atoms_Å": ["Sc -0.21 1.48 1.32", "Y 0.21 -1.48 -1.32", "O 1.52 0.39 1.61", "O 0.96 3.00 0.56", "O -0.97 0.09 -0.10", "O 2.06 -0.41 -0.98", "O 0.53 2.16 3.22", "O 1.43 -3.12 -2.08", "O -1.82 2.62 2.29", "O -0.50 0.03 -2.81", "O 1.00 -2.22 0.67", "O -1.35 -0.09 2.52", "O -1.43 -2.69 -0.27", "O -0.96 -2.61 -3.02", "O -1.40 2.60 -0.39"]}, "Bader_charges_and_volumes_in_HSE06": "Sc +2.17 e and 8.3 Å³; Y +2.25 e and 11.4 Å³", "elastic_dipole_eV": {"HSE06": [16.8, 9.0, 5.7, 0.1, 0.3, -1.5], "DD-r²SCAN": [18.2, 9.4, 7.9, 0.2, 0.2, -1.5], "r²SCAN": [17.3, 9.2, 7.2, 0.2, 0.4, -1.4]}, "relaxation_volume_Å3": {"HSE06": 8.1, "DD-r²SCAN": 9.7, "r²SCAN": 9.4}, "relaxation_volume_with_the_Fermi_level_at_the_conduction_band_Å3": {"HSE06": 7.9, "DD-r²SCAN": 7.2, "r²SCAN": 7.7}, "slopes_of_the_formation_energy": {"meV_per_%_of_biaxial_strain": {"(0 0 1)": {"HSE06": -204, "DD-r²SCAN": -201, "r²SCAN": -196}}, "meV_per_%_of_strain_under_uniaxial_stress": {"[1 0 0]": {"HSE06": -125, "DD-r²SCAN": -138, "r²SCAN": -129}}}}], "levels": [{"transition": "(0/-2)", "notes": ["These charges' lowest forms are different centres, on unlike sites, along unlike axes or with their parts exchanged. So this level and its shifts hold only if the defect can move from one to the other."], "above_the_valence_band_eV": {"HSE06": 1.18, "DD-r²SCAN": 1.52, "r²SCAN": 0.34}, "growth_of_its_distance_from_the_valence_band_meV_per_GPa": {"HSE06": 1, "DD-r²SCAN": 3, "r²SCAN": 2}, "growth_of_its_distance_from_the_conduction_band_meV_per_GPa": {"HSE06": -1, "DD-r²SCAN": 5, "r²SCAN": 3}}], "agreement_of_the_methods": "Each of the defect's volumes and slopes has 3 methods. Of the 8 that aren't close to zero, they differ on the sign of 1 (the shift of (0/-2) from the conduction band), and their range is a median 11% of the largest size. They agree on the order of the charges' volumes.", "series_in_HSE06": {"hydrostatic_pressure": {"volume_change_%": [-1.5, 0.0, 1.5], "pressure_GPa": [3.05, 0.0, -3.16], "band_gap_eV": [5.732, 5.718, 5.723], "charge_0": {"change_in_formation_energy_meV": [156, 0, -144], "mean_distance_from_Sc_to_its_7_nearest_O_Å": [2.131, 2.142, 2.154], "mean_distance_from_Y_to_its_7_nearest_O_Å": [2.262, 2.274, 2.287]}, "charge_-2": {"change_in_formation_energy_meV": [173, 0, -150], "mean_distance_from_Sc_to_its_6_nearest_O_Å": [2.138, 2.147, 2.159], "mean_distance_from_Y_to_its_7_nearest_O_Å": [2.247, 2.258, 2.27]}, "(0/-2)_between_different_centres_above_the_valence_band_eV": [1.187, 1.179, 1.176]}, "biaxial_strain_on_(0 0 1)": {"strain_%": [-2.0, -1.0, 0.0, 1.0, 2.0], "stress_GPa": [-8.91, -4.41, 0.0, 4.24, 8.28], "volume_change_per_unit_strain": 1.08, "band_gap_eV": [5.882, 5.782, 5.718, 5.67, 5.63], "rise_of_the_valence_top_beyond_its_mean_slope_meV": [-37, -8, 0, -7, -28], "charge_0": {"change_in_formation_energy_meV": [232, 126, 0, -138, -285], "mean_distance_from_Sc_to_its_7_nearest_O_Å": [2.13, 2.136, 2.142, 2.15, 2.158], "mean_distance_from_Y_to_its_7_nearest_O_Å": [2.26, 2.266, 2.274, 2.283, 2.292]}, "charge_-2": {"change_in_formation_energy_meV": [457, 215, 0, -195, -371], "mean_distance_from_Sc_to_its_6_nearest_O_Å": [2.12, 2.134, 2.147, 2.161, 2.175], "mean_distance_from_Y_to_its_7_nearest_O_Å": [2.241, 2.249, 2.258, 2.267, 2.277]}, "(0/-2)_between_different_centres_above_the_valence_band_eV": [1.291, 1.224, 1.179, 1.151, 1.136]}, "uniaxial_stress_along_[1 0 0]": {"strain_%": [-1.0, 0.0, 1.0], "stress_GPa": [-2.48, 0.0, 2.59], "volume_change_per_unit_strain": 0.49, "band_gap_eV": [5.737, 5.718, 5.7], "charge_0": {"change_in_formation_energy_meV": [75, 0, -75], "mean_distance_from_Sc_to_its_7_nearest_O_Å": [2.14, 2.142, 2.145], "mean_distance_from_Y_to_its_7_nearest_O_Å": [2.271, 2.274, 2.277]}, "charge_-2": {"change_in_formation_energy_meV": [126, 0, -127], "mean_distance_from_Sc_to_its_6_nearest_O_Å": [2.144, 2.147, 2.151], "mean_distance_from_Y_to_its_7_nearest_O_Å": [2.255, 2.258, 2.261]}, "(0/-2)_between_different_centres_above_the_valence_band_eV": [1.204, 1.179, 1.153]}}, "run_times": ["HSE06 relaxation and search for lower states of the perfect supercell, in the DFT code (144 atoms): 42 s on one H200.", "HSE06 relaxation and search for lower states, in the DFT code, 2 runs (144 atoms): 42 to 44 s each on one H100.", "HSE06 relaxations and searches for lower states under strain of the perfect supercell, in the DFT code, 2 runs (144 atoms): 76 to 92 s each on one H200.", "HSE06 relaxations and searches for lower states under strain of the perfect supercell, in the DFT code (144 atoms): 138 s on one H100.", "HSE06 relaxations and searches for lower states under strain, in the DFT code, 2 runs (144 atoms): 305 to 311 s each on one H100.", "DD-r²SCAN relaxation and search for lower states of the perfect supercell, in the DFT code (144 atoms): 56 s on one H200.", "DD-r²SCAN relaxation and search for lower states, in the DFT code, 2 runs (144 atoms): 56 to 61 s each on one H100.", "r²SCAN relaxation and search for lower states of the perfect supercell, in the DFT code (144 atoms): 178 s on 16 vCPUs (AMD EPYC).", "r²SCAN relaxation and search for lower states, in the DFT code, 2 runs (144 atoms): 243 to 265 s each on 16 vCPUs (AMD EPYC 9755, Intel Xeon 6975P-C)."]}